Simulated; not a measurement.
{"material": "I4/mmm ZrH₂(101) on Cm InGa₃N₄(010) [wurtzite (11-20)]", "family": "metals on semiconductors and insulators", "design": {"substrate": "InGa3N4", "film": "ZrH2", "fit": 1}, "method": "One abrupt interface between two stoichiometric slabs in vacuum, at 0 K, with the film strained to the substrate. Indices are on the axes of each space group's standard setting. Each crystal was relaxed beforehand in r²SCAN+rVV10 in VASP. The learned potential PET-MAD ranked its faces and endings, and with D3 chose the arrangement, and but for magnetic metals and some other magnets set the film's thinning and inner displacements and each slab's far face, which DFT holds as they are. r²SCAN+rVV10 in our DFT code (PAW, 480 eV, dipole correction) relaxed up to 6 Å on each side of the interface, and the same atoms of each slab alone, for up to three pairs of endings. The values are those of the pair with the highest work of separation less the cost of its two cuts, which is the potential's less what the bare slabs gain in DFT. Band edges are those of the unstrained bulk crystals in HSE06, plus any spin–orbit shift from r²SCAN in VASP, lined up by the atoms' potentials in each slab's middle, and followed to the interface along any field there.", "check_against_measurements": {"summary": "The barriers were compared with published measurements on 249 pairs, whatever face was measured and with a pair's two barriers related by its measured gap, and were 0.45 eV off for electrons and 0.53 for holes (root mean square), with the largest misses on wide gaps. Their differences between two substrates under one metal beat predicting none, though for electrons only narrowly without the gaps of over 5 eV, but those between two metals on one substrate didn't: they were 0.44 eV off against 0.38, though 70% of those measured at 0.2 eV or more had the right sign. The works were compared with those of 62 pairs, mostly from liquid drops on ceramics or glass and then raised by 28% (the median by which the solid metals' calculated surface energies exceed their liquids' measured surface tensions), and were 0.76 J/m² too high on average, most of all on nitrides, SiC and diamond, and their differences were worse than predicting none (1.04 against 0.54 J/m²). The dipole is unchecked. Where two metals' barriers were calculated to differ by 0.65 eV or more, the measured difference was typically a third of that, so a ranking of metals is the calculation's, and may not hold in real contacts. The 25 electron barriers that were calculated at 0.6 eV or less, with 1.5 eV or more for holes, were 0.5 eV too low on average. About a fifth of the library was added after this comparison: most of its magnets, ordered alloys and semimetals, every crystal of over 24 atoms, and those with Pr, Nd or a noble gas. Eleven electron barriers with those metals, seven of them Cr's, were then 0.77 eV off, or 0.43 without Cr on BN, which was 2.2 eV too low. Three more were stopped unfinished.", "properties": {"electron barrier": {"bar": "missed, with an error in a change of substrate of 0.63 eV, against a bar of 0.40 and 1.31 for predicting no change", "least_change_taken_as_resolved": "0.65 eV"}, "hole barrier": {"bar": "missed, with an error in a change of substrate of 0.80 eV, against a bar of 0.40 and 1.71 for predicting no change", "least_change_taken_as_resolved": "0.8 eV"}}, "failed": {"a barrier's change between two metals on one substrate": "an error of 0.44 eV, against a bar of 0.40 and 0.38 for predicting no change", "work of separation": "an error in a change of 1.04 J/m², against a bar of 0.45 and 0.54 for predicting no change"}}, "known_limit": "Against measurements of liquid metals on crystals with a gap, this method's works of separation did worse than predicting no change. They are those of ideal, clean faces, and can be many times the measured ones, above all on diamond, SiC and nitrides. Our DFT code often warns that a k-mesh, which is shifted off Γ, lacks the crystal's symmetry. For 107 bulk crystals with that warning, the HSE06 gaps were within 0.1 eV of VASP's. Its effect on the slabs is untested.", "warnings": ["InGa₃N₄ is a small ordered cell, which stands for a crystal whose mixed atoms are usually disordered. Its gap and band edges may differ from a random one's by a few tenths of an eV.", "Nothing tests how far the two crystals would react in time, or whether this interface could be grown. Other faces, endings or oxygen contents can give very different values."], "caution": "Some of these results are doubtful; see the notes after them.", "substrate": {"formula": "InGa3N4", "space_group": "Cm", "lattice_lengths_A": [12.058, 3.263, 5.677], "face": "(010)", "cells_in_the_ending": 1, "outer_planes_before_relaxing": "InGa₃N₄, InGa₃N₄ at 1.6 Å", "on_the_relaxed_bare_face": "each element's outermost atom lies at a depth of 0.0 Å for N, 0.1 Å for In and 0.4 Å for Ga", "hse06_gap_eV": 2.19, "r2scan_rvv10_gap_without_spin_orbit_coupling_eV": 1.36, "spin_orbit_coupling_included": true, "bare_ionisation_energy_eV": 6.17, "bare_electron_affinity_eV": 3.99}, "film": {"formula": "ZrH2", "space_group": "I4/mmm", "lattice_lengths_A": [3.508, 3.508, 4.443], "face": "(101)", "cells_in_the_ending": 1, "outer_planes_before_relaxing": "H, Zr at 0.7 Å, H at 1.4 Å, H at 2.8 Å", "on_the_relaxed_bare_face": "each element's outermost atom lies at a depth of 0.0 Å for H and 0.8 Å for Zr", "note": "The lattice lengths are the unstrained crystal's, and the bare levels the strained film's.", "bare_work_function_eV": 3.77}, "fit": "6 cells of ZrH₂(101) on 1 of InGa₃N₄(010), with [10-1] along [001], in 60.5 Å² and 184 atoms; the film is strained by +1.4% and +0.2% in the plane and −0.7% along its normal", "values": {"electron_barrier_eV": 0.28, "hole_barrier_eV": 1.91, "work_of_separation_J_per_m2": 1.94, "shortest_distance_across_A": 2.21, "interface_dipole_eV": -0.49}, "standard_errors": {"electron_barrier_eV": 0.2, "hole_barrier_eV": 0.2, "interface_dipole_eV": 0.2}, "definitions": {"electron_barrier_eV": "The substrate's conduction edge less the Fermi level.", "hole_barrier_eV": "The Fermi level less the substrate's valence edge.", "work_of_separation_J_per_m2": "The energy to part the interface into two relaxed slabs, with the film still strained.", "shortest_distance_across_A": "The shortest distance between an atom of the substrate and one of the film.", "interface_dipole_eV": "How far joining raises the film's levels against the substrate's, from where a common vacuum level puts them.", "standard_errors": "Rough allowances for tied endings, a field in a slab, charge in r²SCAN's bands or a semimetal's gap on the k-mesh. They aren't statistical, and leave out the method's own error."}, "search": ["the learned potential PET-MAD, with D3's dispersion, relaxed 32 placings, and has a work of separation of 1.96 J/m² for this one", "InGa₃N₄ ends, before relaxing and in one cell of its face, in InGa₃N₄, InGa₃N₄ at 1.6 Å", "ZrH₂ ends, before relaxing and in one cell of its face, in H, Zr at 0.7 Å, H at 1.4 Å, H at 2.8 Å", "InGa₃N₄'s indices are on its ordered cell's axes, and its (010) is the (11-20) face of its parent wurtzite"], "other_endings": [], "bonding": "shortest distance across 2.21 Å (Zr–N, the film's atom first); contacts within 1.17 times their covalent radii and 0.7 Å of both atoms' shortest: Zr–N 13.2 per nm² at 2.21–2.70 Å, Zr–Ga 9.9 per nm² at 2.73–3.15 Å, Zr–In 5.0 per nm² at 2.86–3.01 Å", "structure": {"cell_A": [[5.677, 0.0, 0.0], [0.051, 10.665, 0.0], [0.0, 0.0, 46.08]], "symbols": "In Ga Ga Ga N N N N In Ga Ga Ga N N N N In Ga Ga Ga N N N N In Ga Ga Ga N N N N In Ga Ga Ga N N N N In Ga Ga Ga N N N N In Ga Ga Ga N N N N In Ga Ga Ga N N N N In Ga Ga Ga N N N N In Ga Ga Ga N N N N In Ga Ga Ga N N N N In Ga Ga Ga N N N N In Ga Ga Ga N N N N In Ga Ga Ga N N N N H Zr H H Zr H H Zr H H Zr H H Zr H H Zr H H Zr H H Zr H H Zr H H Zr H H Zr H H Zr H H Zr H H Zr H H Zr H H Zr H H Zr H H Zr H H Zr H H Zr H H Zr H H Zr H H Zr H H Zr H", "substrate_atoms": 112, "positions_from_the_learned_potential_A": [[2.76, 5.26, 6.85], [1.18, 2.55, 7.16], [2.64, 10.59, 7.13], [1.16, 7.87, 7.21], [2.9, 3.23, 6.91], [0.99, 0.77, 6.7], [2.8, 8.75, 7.04], [0.87, 6.09, 6.86], [5.63, 0.02, 8.38], [3.83, 8.04, 8.51], [5.7, 5.36, 8.44], [3.82, 2.66, 8.49], [5.69, 8.57, 8.57], [3.92, 6.1, 8.41], [0.02, 3.35, 8.51], [3.65, 0.7, 8.52], [2.88, 5.35, 10.1], [0.97, 2.7, 10.17], [2.79, 0.01, 10.16], [0.98, 7.96, 10.18], [2.87, 3.22, 10.15], [1.02, 0.77, 10.09], [2.85, 8.67, 10.17], [0.86, 6.0, 10.13], [0.0, 0.0, 11.77], [3.82, 8.04, 11.77], [5.67, 5.35, 11.77], [3.78, 2.62, 11.77], [0.04, 8.54, 11.77], [3.91, 6.12, 11.77], [5.66, 3.35, 11.77], [3.67, 0.67, 11.77], [2.87, 5.33, 13.4], [0.95, 2.71, 13.4], [2.81, 0.02, 13.4], [0.97, 7.96, 13.4], [2.86, 3.21, 13.4], [1.05, 0.78, 13.4], [2.85, 8.68, 13.4], [0.86, 6.0, 13.4], [0.0, 0.0, 15.03], [3.82, 8.04, 15.03], [5.67, 5.35, 15.03], [3.78, 2.62, 15.03], [0.04, 8.54, 15.03], [3.91, 6.12, 15.03], [5.66, 3.35, 15.03], [3.67, 0.67, 15.03], [2.87, 5.33, 16.66], [0.95, 2.71, 16.66], [2.81, 0.02, 16.66], [0.97, 7.96, 16.66], [2.86, 3.21, 16.66], [1.05, 0.78, 16.66], [2.85, 8.68, 16.66], [0.86, 6.0, 16.66], [0.0, 0.0, 18.29], [3.82, 8.04, 18.29], [5.67, 5.35, 18.29], [3.78, 2.62, 18.29], [0.04, 8.54, 18.29], [3.91, 6.12, 18.29], [5.66, 3.35, 18.29], [3.67, 0.67, 18.29], [2.87, 5.33, 19.92], [0.95, 2.71, 19.92], [2.81, 0.02, 19.92], [0.97, 7.96, 19.92], [2.86, 3.21, 19.92], [1.05, 0.78, 19.92], [2.85, 8.68, 19.92], [0.86, 6.0, 19.92], [0.0, 0.0, 21.56], [3.82, 8.04, 21.56], [5.67, 5.35, 21.56], [3.78, 2.62, 21.56], [0.04, 8.54, 21.56], [3.91, 6.12, 21.56], [5.66, 3.35, 21.56], [3.67, 0.67, 21.56], [2.87, 5.33, 23.19], [0.95, 2.71, 23.19], [2.81, 0.02, 23.19], [0.97, 7.96, 23.19], [2.86, 3.21, 23.19], [1.05, 0.78, 23.19], [2.85, 8.68, 23.19], [0.86, 6.0, 23.19], [0.06, 10.62, 24.8], [3.8, 8.0, 24.81], [5.66, 5.36, 24.8], [3.81, 2.67, 24.78], [5.7, 8.5, 24.84], [3.86, 6.07, 24.95], [5.68, 3.37, 24.82], [3.75, 0.73, 24.7], [2.89, 5.34, 26.69], [0.98, 2.73, 26.41], [2.85, 0.07, 26.21], [0.93, 7.96, 26.5], [2.88, 3.2, 26.44], [1.13, 0.82, 26.35], [2.79, 8.73, 26.35], [0.84, 5.99, 26.49], [0.4, 0.1, 28.13], [3.75, 9.02, 28.01], [5.6, 5.2, 27.94], [3.77, 2.35, 27.93], [0.05, 8.5, 28.13], [3.79, 5.65, 28.65], [5.66, 3.26, 28.08], [3.96, 0.41, 27.79], [4.13, 2.14, 39.38], [2.21, 2.14, 38.53], [0.23, 2.14, 37.89], [1.96, 2.13, 36.51], [5.66, 2.13, 35.77], [3.69, 2.13, 35.1], [5.47, 2.14, 33.7], [3.5, 2.13, 33.05], [1.55, 2.11, 32.29], [3.36, 2.17, 30.99], [4.46, 3.86, 30.15], [5.16, 2.0, 30.08], [1.28, 0.36, 39.38], [5.04, 0.36, 38.53], [3.06, 0.36, 37.89], [4.79, 0.36, 36.51], [2.81, 0.35, 35.77], [0.85, 0.35, 35.1], [2.62, 0.34, 33.71], [0.66, 0.34, 33.06], [4.37, 0.33, 32.38], [0.51, 0.35, 31.02], [1.42, 2.15, 30.19], [2.25, 0.31, 29.83], [4.16, 9.25, 39.38], [2.25, 9.25, 38.53], [0.26, 9.25, 37.89], [1.99, 9.24, 36.51], [5.69, 9.24, 35.77], [3.73, 9.24, 35.1], [5.51, 9.21, 33.7], [3.55, 9.2, 33.05], [1.59, 9.22, 32.32], [3.4, 9.15, 31.0], [4.15, 0.33, 30.33], [5.22, 9.27, 30.32], [1.32, 7.47, 39.38], [5.08, 7.47, 38.53], [3.09, 7.47, 37.89], [4.82, 7.47, 36.51], [2.85, 7.46, 35.77], [0.88, 7.46, 35.1], [2.7, 7.43, 33.7], [0.73, 7.43, 33.04], [4.5, 7.46, 32.24], [0.75, 7.34, 30.94], [1.5, 9.12, 30.23], [2.54, 7.48, 29.77], [4.15, 5.69, 39.38], [2.23, 5.7, 38.53], [0.25, 5.69, 37.89], [1.98, 5.69, 36.51], [5.68, 5.69, 35.77], [3.71, 5.68, 35.1], [5.55, 5.67, 33.71], [3.61, 5.68, 33.04], [1.68, 5.66, 32.32], [3.81, 5.67, 31.05], [4.58, 7.37, 29.99], [0.11, 5.66, 29.7], [1.3, 3.92, 39.38], [5.06, 3.92, 38.53], [3.08, 3.91, 37.89], [4.81, 3.91, 36.51], [2.83, 3.91, 35.77], [0.86, 3.9, 35.1], [2.68, 3.92, 33.7], [0.72, 3.89, 33.03], [4.47, 3.87, 32.3], [0.71, 3.94, 30.95], [1.95, 5.64, 30.27], [2.48, 3.79, 29.71]], "relaxed_positions_A": [[2.76, 5.26, 6.85], [1.18, 2.55, 7.16], [2.64, 10.59, 7.13], [1.16, 7.87, 7.21], [2.9, 3.23, 6.91], [0.99, 0.77, 6.7], [2.8, 8.75, 7.04], [0.87, 6.09, 6.86], [5.63, 0.02, 8.38], [3.83, 8.04, 8.51], [5.7, 5.36, 8.44], [3.82, 2.66, 8.49], [5.69, 8.57, 8.57], [3.92, 6.1, 8.41], [0.02, 3.35, 8.51], [3.65, 0.7, 8.52], [2.88, 5.35, 10.1], [0.97, 2.7, 10.17], [2.79, 0.01, 10.16], [0.98, 7.96, 10.18], [2.87, 3.22, 10.15], [1.02, 0.77, 10.09], [2.85, 8.67, 10.17], [0.86, 6.0, 10.13], [0.0, 0.0, 11.77], [3.82, 8.04, 11.77], [5.67, 5.35, 11.77], [3.78, 2.62, 11.77], [0.04, 8.54, 11.77], [3.91, 6.12, 11.77], [5.66, 3.35, 11.77], [3.67, 0.67, 11.77], [2.87, 5.33, 13.4], [0.95, 2.71, 13.4], [2.81, 0.02, 13.4], [0.97, 7.96, 13.4], [2.86, 3.21, 13.4], [1.05, 0.78, 13.4], [2.85, 8.68, 13.4], [0.86, 6.0, 13.4], [0.0, 0.0, 15.03], [3.82, 8.04, 15.03], [5.67, 5.35, 15.03], [3.78, 2.62, 15.03], [0.04, 8.54, 15.03], [3.91, 6.12, 15.03], [5.66, 3.35, 15.03], [3.67, 0.67, 15.03], [2.87, 5.33, 16.66], [0.95, 2.71, 16.66], [2.81, 0.02, 16.66], [0.97, 7.96, 16.66], [2.86, 3.21, 16.66], [1.05, 0.78, 16.66], [2.85, 8.68, 16.66], [0.86, 6.0, 16.66], [0.0, 0.0, 18.29], [3.82, 8.04, 18.29], [5.67, 5.35, 18.29], [3.78, 2.62, 18.29], [0.04, 8.54, 18.29], [3.91, 6.12, 18.29], [5.66, 3.35, 18.29], [3.67, 0.67, 18.29], [2.87, 5.33, 19.92], [0.95, 2.71, 19.92], [2.81, 0.02, 19.92], [0.97, 7.96, 19.92], [2.86, 3.21, 19.92], [1.05, 0.78, 19.92], [2.85, 8.68, 19.92], [0.86, 6.0, 19.92], [0.0, 0.0, 21.56], [3.82, 8.04, 21.56], [5.67, 5.35, 21.56], [3.78, 2.62, 21.56], [0.04, 8.54, 21.56], [3.91, 6.12, 21.56], [5.66, 3.35, 21.56], [3.67, 0.67, 21.56], [2.87, 5.33, 23.19], [0.95, 2.71, 23.19], [2.81, 0.02, 23.19], [0.97, 7.96, 23.19], [2.86, 3.21, 23.19], [1.05, 0.78, 23.19], [2.85, 8.68, 23.19], [0.86, 6.0, 23.19], [0.06, 10.62, 24.81], [3.82, 7.99, 24.81], [5.69, 5.36, 24.82], [3.81, 2.68, 24.79], [5.72, 8.5, 24.83], [3.88, 6.06, 24.94], [5.68, 3.37, 24.8], [3.74, 0.73, 24.71], [2.97, 5.36, 26.76], [0.97, 2.75, 26.41], [2.85, 0.05, 26.23], [0.97, 7.93, 26.49], [2.88, 3.21, 26.43], [1.14, 0.83, 26.34], [2.82, 8.73, 26.33], [0.9, 5.97, 26.44], [0.36, 0.16, 28.12], [3.81, 8.96, 28.01], [5.9, 5.24, 28.11], [3.77, 2.36, 27.94], [0.14, 8.58, 28.12], [3.86, 5.63, 28.71], [5.67, 3.18, 28.09], [3.9, 0.38, 27.83], [4.15, 2.11, 39.41], [2.23, 2.12, 38.56], [0.25, 2.11, 37.92], [1.98, 2.11, 36.54], [5.68, 2.11, 35.8], [3.72, 2.1, 35.13], [5.43, 2.08, 33.73], [3.43, 2.1, 33.05], [1.49, 2.09, 32.3], [3.29, 2.18, 31.01], [4.37, 3.9, 30.14], [5.07, 2.0, 30.06], [1.31, 0.34, 39.41], [5.06, 0.34, 38.56], [3.08, 0.33, 37.92], [4.81, 0.33, 36.54], [2.84, 0.33, 35.8], [0.87, 0.33, 35.13], [2.6, 0.32, 33.74], [0.62, 0.32, 33.02], [4.33, 0.31, 32.39], [0.46, 0.34, 31.02], [1.33, 2.15, 30.14], [2.17, 0.29, 29.79], [4.19, 9.22, 39.41], [2.27, 9.23, 38.56], [0.29, 9.22, 37.92], [2.02, 9.22, 36.54], [5.72, 9.22, 35.8], [3.75, 9.21, 35.13], [5.47, 9.22, 33.72], [3.46, 9.19, 33.06], [1.52, 9.19, 32.32], [3.32, 9.11, 31.02], [4.05, 0.31, 30.31], [5.12, 9.23, 30.25], [1.34, 7.45, 39.41], [5.1, 7.45, 38.56], [3.12, 7.44, 37.92], [4.85, 7.44, 36.54], [2.87, 7.44, 35.8], [0.9, 7.44, 35.13], [2.62, 7.43, 33.73], [0.63, 7.45, 33.08], [4.41, 7.42, 32.28], [0.67, 7.37, 30.99], [1.39, 9.08, 30.16], [2.42, 7.43, 29.72], [4.17, 5.67, 39.41], [2.25, 5.67, 38.56], [0.27, 5.67, 37.92], [2.0, 5.66, 36.54], [5.7, 5.66, 35.8], [3.73, 5.66, 35.13], [5.46, 5.65, 33.72], [3.46, 5.65, 33.08], [1.53, 5.64, 32.41], [3.6, 5.66, 31.11], [4.46, 7.28, 30.05], [-0.18, 5.6, 30.48], [1.32, 3.89, 39.41], [5.08, 3.9, 38.56], [3.1, 3.89, 37.92], [4.83, 3.89, 36.54], [2.85, 3.88, 35.8], [0.89, 3.88, 35.13], [2.61, 3.88, 33.74], [0.61, 3.84, 33.08], [4.38, 3.87, 32.31], [0.63, 3.87, 30.99], [1.77, 5.63, 30.35], [2.37, 3.81, 29.71]], "largest_force_eV_per_A": 0.039}, "notes_on_the_results": {"warnings": ["The Fermi level has reached r²SCAN's own conduction band, whose carriers hold it back, so the barriers are less sure. The edges are read just behind the relaxed atoms."]}, "run_times": ["structure search with the learned potential PET-MAD and D3 (184 atoms): 310 s on 16 vCPUs (Intel Xeon).", "r²SCAN+rVV10 potentials and edges of a bulk crystal in our DFT code (8 atoms): 13 s on 16 vCPUs (AMD EPYC).", "HSE06 band edges of a bulk crystal in our DFT code (8 atoms): 9 s on 16 vCPUs (Intel Xeon).", "r²SCAN+rVV10 relaxation of a slab in our DFT code, 3 runs (72 to 184 atoms): 56 to 853 s each on 16 vCPUs (Intel Xeon).", "r²SCAN+rVV10 single point of a slab in our DFT code (184 atoms): 319 s on 60 vCPUs (Intel Xeon).", "r²SCAN+rVV10 single point of a slab in our DFT code, 2 runs (72 to 112 atoms): 59 to 223 s each on 16 vCPUs (Intel Xeon)."]}